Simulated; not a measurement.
{"formula": "Ta5NbRu6", "space_group": "Immm", "property": "orbital make-up of the electronic states", "method": {"name": "r²SCAN, with Löwdin's projections of the states", "program": "our DFT code", "known_error": "In our tests on 61 crystals, our DFT code and VASP agreed within 0.05 eV on a centre and 1 point on a share nine times in ten, but another choice of orbitals often changes a share by 10 to 60% of itself, and typically moves a centre by 0.1 eV, or by 0.3 for an early metal's d and 0.7 for a metal's p."}, "notes": ["Our DFT code projects the states on free atoms' orbitals, made orthogonal by Löwdin's method, and our own script averages over energy, so counts and shares are approximate.", "A shell's centre is the mean energy of the middle 80% of its filled states, over all its element's atoms, and its marks are the means around their 10% and 90% points. Its count includes its share of the bonds, so a formally empty shell has one too.", "Energies are from the Fermi level, and states are counted down to −12 eV, or −17 for Ta 5d and Nb 4d. A shell may have gaps between its marks, so its centre is a mean and needn't be a level. Weight in a distant band can pull a mark far out, and the centre too.", "Densities of states are of both spins, and are converged to about 5%, except beside narrow peaks and in dips. Those at the Fermi level are averaged over about 0.1 eV, so beside a steep edge they take in its tail.", "The rest of the states lies in shells that aren't named, such as most elements' outer s, or in no orbital, as between the atoms. Most metals' empty p shells aren't projected on, so their neighbours' counts and shares take in part of that weight.", "These states are calculated without spin–orbit coupling, which would split Ta 5d."], "structure": {"cell": {"a": 4.323, "b": 6.89, "c": 12.677}, "sites": [["Ta", "2a", 0, 0, 0], ["Ta", "4i", 0, 0, 0.3558], ["Ta", "4j", 0.5, 0, 0.1819], ["Nb", "2d", 0.5, 0, 0.5], ["Ru", "4h", 0, 0.2844, 0.5], ["Ru", "8l", 0, 0.2276, 0.1681]], "relaxed_in": "r²SCAN", "starting_structure": "a guess, made by putting other elements into another crystal's structure, and relaxing or resizing it with learned potentials"}, "values": {"filled_shells": {"Ta 5d": {"electrons_per_atom": 3.8, "centre_eV": -3.11, "lower_mark_eV": -5.1, "upper_mark_eV": -0.7}, "Nb 4d": {"electrons_per_atom": 4.2, "centre_eV": -2.25, "lower_mark_eV": -4.8, "upper_mark_eV": -0.3}, "Ru 4d": {"electrons_per_atom": 7.3, "centre_eV": -2.98, "lower_mark_eV": -4.9, "upper_mark_eV": -1.1}}, "states_at_the_fermi_level_per_eV_per_atom": 0.63, "mean_states_per_eV_per_atom_in_ranges_from_the_fermi_level": {"−1.5 to 0 eV": 0.76, "−0.3 to 0 eV": 0.77, "0 to 0.3 eV": 0.53, "0 to 1.5 eV": 0.69}, "shares_at_the_fermi_level_percent": {"Ru 4d": 40, "Ta 5d": 34, "Nb 4d": 12, "the rest": 14}, "states_at_the_fermi_level_per_eV_per_atom_of_its_element": {"Ta 5d": 0.51, "Nb 4d": 0.88, "Ru 4d": 0.5}}, "ground_state": {"method": "r²SCAN", "program": "our DFT code", "energy_above_hull_meV_per_atom": 3, "magnetic_order": "none"}, "notes_on_the_results": {"notes": ["Within 1.5 eV of the Fermi level the density of states, per eV and atom and averaged over about 0.1 eV, is highest (1.34) at the upper end of that range. Within 1.5 eV of the Fermi level it is lowest (0.36) at +0.65 eV."]}, "run_times": {"this_property": ["Our DFT code, r²SCAN single point with density of states (12 atoms, 9×9×9 k-mesh, 16×16×16 k-mesh for the density of states): 78 s on 16 vCPUs (AMD EPYC)."]}}